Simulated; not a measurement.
{"formula": "Hf3Ru5B2", "space_group": "P4/mbm", "property": "Bader charges", "method": {"name": "r²SCAN, with Bader's analysis of the density", "program": "our DFT code", "known_error": "In our tests on over 100 crystals, our DFT code's and VASP's mean charges of an element differed by 0.01 e in the median, and by about 0.3 e at most, in perchlorates, where our DFT code's match a calculation with all the electrons."}, "notes": ["Sites are numbered by element in the order of the structure's list, and are given only where an element's atoms differ by 0.05 e or more.", "A Bader charge is not an oxidation state: in a salt it's usually smaller, and in an alloy it also counts how the atoms share the space.", "Our own script averages the atoms' charges, and gives any maximum of the density on a bond between two like atoms of a non-metal or metalloid to those atoms.", "Electrons between the atoms, as in an electride, count as an atom's unless the density has a maximum there.", "The values leave out spin–orbit coupling."], "values": {"mean_charges_e": {"Hf": 1.65, "Ru": -0.86, "B": -0.32}, "charges_of_unlike_sites_e": {"Hf1": 1.5, "Hf2": 1.73, "Ru1": -0.57, "Ru2": -0.94}, "mean_basin_volumes_Å3": {"Hf": 12.5, "Ru": 17.2, "B": 7.8}}, "structure": {"cell": {"a": 9.45, "c": 3.111}, "sites": [["Hf", "2a", 0, 0, 0], ["Hf", "4g", 0.1754, 0.6754, 0], ["Ru", "2c", 0, 0.5, 0.5], ["Ru", "8j", 0.0724, 0.2205, 0.5], ["B", "4g", 0.3783, 0.8783, 0]], "relaxed_in": "r²SCAN", "starting_structure": "a guess, made by putting other elements into another crystal's structure, and relaxing or resizing it with learned potentials"}, "ground_state": {"method": "r²SCAN", "program": "our DFT code", "energy_above_hull_meV_per_atom": 0, "magnetic_order": "none"}, "run_times": {"this_property": ["Our DFT code, r²SCAN single point with Bader charges (20 atoms, 324 k-points): 41 s on 16 vCPUs (Intel Xeon)."]}}